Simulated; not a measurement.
{"formula": "Li2La3CmSb2O12", "space_group": "P1", "property": "effective masses", "method": {"name": "r²SCAN without spin–orbit coupling or phonons, as the bare bands' conductivity masses, averaged over each edge's carriers at 300 K", "program": "The DFT code and BoltzTraP2 26.3.1"}, "notes": ["A carrier's mass is the harmonic mean over directions.", "The distance to the next band is the least at one k-point, among the states within 0.1 eV of the edge.", "A density-of-states mass is that of one band with both spins which would hold as many carriers.", "The moments are held in their order, which a real crystal may have lost at 300 K. Another order, even of nearly the same energy, can halve or double a heavy mass.", "In reality an actinide's 5f bands are much changed by spin–orbit coupling and by correlation, which are left out, so the figures for any edge that is made of them are only a rough guide.", "Coordinates of k are in the reciprocal axes of the conventional cell.", "The remaining notes are on the crystal's structure and ground state.", "Nearly all the compounds of Cm from which the hull is built are copies of like elements' compounds, so a missing competing phase is likelier than usual.", "The gap in r²SCAN is typically 20 to 30% too narrow, by our tests.", "With spin–orbit coupling a gap in r²SCAN is usually too narrow, so it needn't be nearer the real one than the gap without.", "r²SCAN can choose the wrong magnetic order, or give one to a crystal that really has none."], "caution": "Some of these results are doubtful; see the notes after them.", "values": {"electron_mass_mₑ": 1.7, "electron_masses_by_direction_mₑ": {"at 7° from the normal to the ac plane": 1.4, "at 18° from c": 1.8, "at 19° from the normal to the bc plane": 2.1}, "electron_density_of_states_mass_mₑ": 0.94, "effective_density_of_conduction_states_at_300_K_per_cm3": 2.3e+19, "conduction_bottom_at": "Γ", "distance_to_the_next_conduction_band_of_its_spin_eV": 0.11, "distance_to_the_conduction_bottom_of_the_other_spin_eV": 0.06, "hole_mass_mₑ": 14, "hole_masses_by_direction_mₑ": {"at 19° from the normal to the ac plane": 6.9, "at 20° from [10−1]": 28, "at 12° from [101]": 31}, "hole_density_of_states_mass_mₑ": 9.9, "effective_density_of_valence_states_at_300_K_per_cm3": 7.8e+20, "valence_top_at": "zone-boundary point k = (0.5, 0, −0.5)", "distance_to_the_next_valence_band_of_its_spin_eV": 0.02, "distance_to_the_valence_top_of_the_other_spin_eV": 0.52}, "structure": {"cell": {"a": 5.59, "b": 5.75, "c": 7.955, "alpha": 90.01, "beta": 90.41, "gamma": 90.24}, "sites": [["Li", "1a", 0, 0, 0], ["Li", "1a", 0.49, 0.4997, 0.507], ["La", "1a", 0.0062, 0.5514, 0.2531], ["La", "1a", 0.4838, 0.0487, 0.2531], ["La", "1a", 0.9818, 0.4528, 0.7553], ["Cm", "1a", 0.5106, 0.9452, 0.7509], ["Sb", "1a", -0.0026, 0.003, 0.5063], ["Sb", "1a", 0.4915, 0.5014, 1.0015], ["O", "1a", 0.1009, 0.0306, 0.7447], ["O", "1a", 0.1855, 0.2881, 0.4541], ["O", "1a", 0.204, 0.31, 0.0474], ["O", "1a", 0.281, 0.8084, 0.4594], ["O", "1a", 0.3003, 0.7844, 0.0534], ["O", "1a", 0.4033, 0.5383, 0.7615], ["O", "1a", 0.584, 0.4728, 0.2423], ["O", "1a", 0.6777, 0.2156, 0.9486], ["O", "1a", 0.7103, 0.1932, 0.556], ["O", "1a", 0.7752, 0.7, 0.9568], ["O", "1a", 0.8006, 0.7226, 0.5573], ["O", "1a", 0.9054, 0.9761, 0.2652]], "relaxed_in": "r²SCAN", "starting_structure": "a guess, made by putting other elements into another crystal's structure, with its cell estimated from like compounds, by learned potentials and a fit to DFT's volumes"}, "ground_state": {"method": "r²SCAN", "program": "dft", "energy_above_hull_meV_per_atom": 3, "magnetic_order": "ferromagnetic", "kind_of_order_is_decided_in_this_method": false}, "notes_on_the_results": {"notes": ["The remaining notes are on the crystal's structure and ground state.", "The magnetic order is undecided, since the lowest states are too close to rank with confidence.", "The gap depends on the order: in r²SCAN and on the same k-points, another state, with opposed spins and no net moment, has a gap that is 0.07 eV wider."], "on_the_method": {"known_error": "We have no test on magnets or on bands as narrow as its holes', whose masses depend strongly on the functional, and whose real carriers often hop as small polarons."}}, "run_times": {"this_property": ["r²SCAN single point with band energies, 6 runs (20 atoms, 160 k-points, spin-polarised): from 3.5 min (bands at 1 k-point) to 8.5 min (bands at 310 k-points) on 16 vCPUs (Intel Xeon), summing to 36 min.", "BoltzTraP2, band interpolation and Boltzmann transport (20 atoms, 14 bands, 501 irreducible k-points): 9 s on 4 vCPUs (AMD EPYC).", "Together these used 9.6 vCPU-hours."]}}